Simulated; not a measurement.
{"subject": "a clean grain boundary", "material": "MoSi2 (C11b)", "boundary": "Σ5 (210)[001] symmetric tilt boundary", "method": "Plane-wave PAW DFT in our DFT code, at 0 K, without vibrations or spin–orbit coupling. The cell is a periodic bicrystal of 102 atoms, with two equivalent boundaries about 12 Å apart. r²SCAN relaxed its atoms (to 0.01 eV/Å, from a shaken start in place of the program's test for saddles) and its third vector, with the other two held at r²SCAN's bulk lattice. The boundary's energy is the bicrystal's excess over the perfect crystal, on the same k-points in the plane. The work of separation is the energy to part one boundary into two faces in the same repeat, so it has no plastic work and no larger reconstruction. The faces are as the cut leaves them, and may keep part of the boundary. r²SCAN relaxed the faces on a coarser mesh, and their energy is on the bicrystal's. The values in PBEsol and RPBE are single points on r²SCAN's structures, scaled evenly to each method's own bulk volume. The bicrystal's mesh has 60 k-points, a Gaussian smearing of 0.15 eV is extrapolated to none, and the smooth cutoff's middle is 450 eV in r²SCAN, 450 eV in PBEsol and 450 eV in RPBE. The search for lower electronic states was on for these energies.", "search": "Potentials only proposed the structures. 318 trials, many with annealing, varied the grains' slide and the boundary's number of atoms, in repeats of up to 2 coincidence cells, at the crystal's own composition. Most ran on the learned potential NEP89, and the learned potential PET-MAD ranked the best. The first two searches, which were independent, ended on the same energy. r²SCAN relaxed 4 candidates, and this is the lowest that ended soundly, or the simplest within 0.003 J/m² plus 0.7% of it. The cut is the weakest that the potential found among 101 flat and wavy ones.", "lab_check": "Our energies of conducting compounds' boundaries have no lab check, as we found no usable measurement.", "our_tests": "These are of samples from all our crystals. Of 62 boundaries searched again, about three times as long and from other seeds, 4 fell by 3 to 5% in energy and no other by over 1%. In 30, grains 1.7 times as thick changed the energy by 1.3% on average (at most 6.5%), and the excess volume by 0.03 Å (10% of its mean). Relaxing 13 again, with no symmetry and the program's own tolerances and test for saddles, left 12 within 0.5%, while one grain of the other transformed. On six, VASP's r²SCAN was within 3% of our DFT code's in the work of separation, and in the energy within 4%, or 0.003 J/m² for a twin of 0.02.", "doubts": ["Its work of separation is an upper bound, as a larger repeat or a further search may find a weaker cut."], "geometry": {"relation": "The upper grain is the lower one turned by 180° about the boundary's normal.", "disorientation_deg": 36.9, "lower_grain's_directions": {"x": "[001]", "y": "[1-20]"}, "r²SCAN_lattice_constants_A": [3.202, 3.202, 7.818], "in_series": ["symmetric tilt about [001], at 53.1° (the tilt angle, which is 0° on (100))", "twins by 180° about the boundary's normal"]}, "boundary_energy_J_m2": {"r²SCAN": 1.754, "PBEsol": 1.729, "RPBE": 1.555}, "work_of_separation_J_m2": {"r²SCAN": 3.3, "PBEsol": 3.67, "RPBE": 2.86}, "agreement": "The methods agree on the sign of the boundary's energy, and span 11% of r²SCAN's value. The methods agree on the sign of the work of separation, and span 25% of r²SCAN's value.", "r²SCAN_form": {"about": "A bond joins unlike atoms within 3.28 Å, so any between like atoms go uncounted. An atom is disturbed if its nearest shells, of twelve or more atoms, lie, as a root mean square, over a tenth of the shortest bond from their places in either grain. A hole's radius is the distance from its middle to the nearest nucleus. Counts are for one boundary.", "excess_volume_A3_per_A2": 0.16, "repeat_in_coincidence_cells": 1, "repeat's_area_A2": 56.0, "the_boundary's_plane_is": "no mirror or glide plane", "disturbed_atoms_per_nm2": 42.9, "net_bonds_missing_per_nm2": 14.3, "bonds_cut_in_separation_per_nm2": 14.3, "shortest_distances_A": {"bicrystal": {"Mo–Mo": 2.94, "Mo–Si": 2.45, "Si–Si": 2.47}, "bulk": {"Mo–Mo": 3.2, "Mo–Si": 2.6, "Si–Si": 2.58}}, "roomiest_hole's_radius_A": {"bicrystal": 2.05, "bulk": 1.73}}, "r²SCAN_sites": {"about": "The 12 most disturbed of the boundary's unlike sites, and then the bulk's.", "columns": ["element", "height_over_the_boundary_A", "in_each_repeat", "bonds", "shortest_bond_A", "mean_bond_A", "voronoi_volume_A3", "bader_charge_e"], "rows": [["Si", 0.58, 2, 4, 2.53, 2.57, 13.8, -0.14], ["Mo", 0.52, 2, 8, 2.45, 2.52, 13.6, 0.09], ["Si", 0.58, 2, 4, 2.48, 2.54, 14.0, -0.1], ["Si", 1.15, 2, 5, 2.45, 2.57, 13.7, -0.07], ["Mo", 1.22, 2, 9, 2.48, 2.59, 13.9, 0.19], ["Si", 1.21, 2, 4, 2.52, 2.58, 13.6, -0.06], ["Si", 1.85, 2, 5, 2.54, 2.62, 14.4, -0.09], ["Mo", 1.86, 2, 9, 2.57, 2.62, 14.5, 0.29], ["Si", 1.85, 2, 4, 2.58, 2.62, 14.5, -0.04], ["Si", 2.58, 2, 5, 2.56, 2.6, 13.2, -0.1], ["Mo", 2.63, 2, 10, 2.54, 2.59, 13.1, 0.12], ["Si", 2.59, 2, 5, 2.55, 2.6, 13.1, -0.09], ["Mo", "bulk", null, 10, 2.6, 2.61, 13.3, 0.16], ["Si", "bulk", null, 5, 2.6, 2.61, 13.4, -0.08]]}, "r²SCAN_other_forms": [{"repeat_in_coincidence_cells": 2, "boundary_energy_J_m2": 1.926, "excess_volume_A3_per_A2": 0.22}, {"repeat_in_coincidence_cells": 1, "boundary_energy_J_m2": 2.239, "excess_volume_A3_per_A2": 0.39}], "r²SCAN_structure": {"about": "The relaxed bicrystal, in Cartesian Å. One boundary lies at z = 12.33, and the other at about 0.", "cell": [[7.818, 0.0, 0.0], [0.0, 7.159, 0.0], [0.0, 0.0, 24.66]], "atoms": ["Mo 4.96 2.56 0.52", "Si 7.52 2.55 0.58", "Si 2.43 2.47 0.58", "Si 3.68 4.55 1.15", "Si 6.28 4.59 1.21", "Mo 1.06 4.60 1.22", "Si 2.35 6.90 1.85", "Si 7.59 6.86 1.85", "Mo 5.01 6.82 1.86", "Si 6.27 1.78 2.58", "Si 3.70 1.77 2.59", "Mo 1.07 1.81 2.63", "Si 2.37 3.96 3.30", "Mo 4.97 3.95 3.32", "Si 7.59 3.96 3.33", "Si 3.69 6.10 3.98", "Si 6.27 6.09 3.98", "Mo 1.08 6.09 4.01", "Mo 4.99 1.07 4.74", "Si 7.60 1.07 4.74", "Si 2.37 1.08 4.74", "Si 6.27 3.22 5.45", "Mo 1.07 3.22 5.45", "Si 3.69 3.22 5.46", "Si 2.36 5.37 6.17", "Si 7.60 5.37 6.17", "Mo 4.98 5.37 6.17", "Si 3.69 0.36 6.87", "Mo 1.07 0.36 6.88", "Si 6.27 0.36 6.88", "Si 2.37 2.50 7.59", "Si 7.60 2.51 7.59", "Mo 4.99 2.51 7.59", "Mo 1.08 4.65 8.32", "Si 6.27 4.65 8.35", "Si 3.69 4.64 8.35", "Si 7.59 6.78 9.00", "Mo 4.97 6.78 9.01", "Si 2.37 6.78 9.03", "Mo 1.07 1.77 9.70", "Si 3.70 1.81 9.74", "Si 6.27 1.80 9.75", "Mo 5.01 3.92 10.47", "Si 7.59 3.88 10.48", "Si 2.35 3.84 10.48", "Mo 1.06 6.14 11.11", "Si 6.28 6.15 11.12", "Si 3.68 6.19 11.18", "Si 2.43 1.11 11.75", "Si 7.52 1.03 11.75", "Mo 4.96 1.02 11.81", "Mo 2.86 4.60 12.85", "Si 0.30 4.61 12.91", "Si 5.39 4.69 12.91", "Si 4.14 2.61 13.48", "Si 1.53 2.57 13.54", "Mo 6.76 2.56 13.55", "Si 5.46 0.26 14.18", "Si 0.22 0.30 14.18", "Mo 2.81 0.34 14.19", "Si 1.55 5.38 14.91", "Si 4.12 5.39 14.92", "Mo 6.74 5.35 14.96", "Si 5.44 3.20 15.64", "Mo 2.84 3.20 15.65", "Si 0.23 3.20 15.66", "Si 4.13 1.06 16.32", "Si 1.55 1.07 16.32", "Mo 6.73 1.07 16.34", "Mo 2.83 6.09 17.07", "Si 0.22 6.09 17.07", "Si 5.45 6.08 17.07", "Si 1.55 3.94 17.78", "Mo 6.75 3.94 17.78", "Si 4.12 3.94 17.79", "Si 5.46 1.79 18.50", "Si 0.22 1.79 18.50", "Mo 2.84 1.79 18.50", "Si 4.12 6.80 19.21", "Mo 6.75 6.80 19.21", "Si 1.55 6.80 19.21", "Si 5.45 4.66 19.92", "Si 0.22 4.65 19.92", "Mo 2.83 4.65 19.92", "Mo 6.73 2.51 20.65", "Si 4.13 2.52 20.68", "Si 1.55 2.51 20.68", "Si 0.23 0.38 21.33", "Mo 2.84 0.37 21.34", "Si 5.44 0.38 21.36", "Mo 6.74 5.39 22.03", "Si 4.12 5.35 22.07", "Si 1.55 5.36 22.08", "Mo 2.81 3.24 22.80", "Si 0.22 3.28 22.81", "Si 5.46 3.32 22.81", "Mo 6.76 1.02 23.44", "Si 1.53 1.01 23.45", "Si 4.14 0.97 23.51", "Si 5.39 6.05 24.08", "Si 0.30 6.13 24.08", "Mo 2.86 6.14 24.14"]}, "run_times": ["search for the boundary's low forms, on the learned potential NEP89 (in LAMMPS) and the learned potential PET-MAD, 2 runs: 447 to 474 s each on 16 vCPUs (AMD EPYC).", "r²SCAN relaxation of the bulk, in our DFT code (3 atoms): 138 s on 16 vCPUs (AMD EPYC).", "r²SCAN relaxation of one form of the boundary, with single points of it and of the perfect crystal, in our DFT code, 3 runs (102 to 108 atoms): 246 to 276 s each on 16 vCPUs (AMD EPYC).", "r²SCAN relaxation of one form of the boundary, with single points of it and of the perfect crystal, in our DFT code (198 atoms): 476 s on 32 vCPUs (AMD EPYC).", "r²SCAN single points of the bicrystal and the perfect crystal, in our DFT code, 3 runs (102 to 198 atoms): 366 to 812 s each on 32 vCPUs (AMD EPYC, Intel Xeon).", "search for the weakest cut, on the learned potential PET-MAD (102 atoms): 81 s on 16 vCPUs (Intel Xeon).", "r²SCAN relaxation and single point of the cleaved cell, in our DFT code (102 atoms): 599 s on 32 vCPUs (AMD EPYC).", "PBEsol relaxation of the bulk, in our DFT code (3 atoms): 99 s on 16 vCPUs (AMD EPYC).", "PBEsol single points of the bicrystal and the perfect crystal, in our DFT code (102 atoms): 547 s on 16 vCPUs (Intel Xeon).", "PBEsol single point of the cleaved cell, in our DFT code (102 atoms): 176 s on 32 vCPUs (AMD EPYC).", "RPBE relaxation of the bulk, in our DFT code (3 atoms): 151 s on 16 vCPUs (AMD EPYC).", "RPBE single points of the bicrystal and the perfect crystal, in our DFT code (102 atoms): 362 s on 16 vCPUs (AMD EPYC).", "RPBE single point of the cleaved cell, in our DFT code (102 atoms): 183 s on 32 vCPUs (AMD EPYC)."]}